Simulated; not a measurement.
{"formula": "ZrIrIn", "space_group": "P-62m", "property": "magnetic ground state among collinear orders", "method": {"name": "r²SCAN", "program": "dft", "known_error": "On metals with no moment on V to Ni or in an f shell in our tests, it told rightly whether a magnet has a net moment or is an antiferromagnet in 4 of 7, gave moments to 7 of 18 that have no magnetic order, and made weak magnets' moments several times too large. Its competing phases and elements may have used any of our builds. Put on one zero, their energies agreed within 0.13 meV per atom in nine of ten, but about one magnetic run in fifty ended in another state."}, "notes": ["The moments are spins alone, and a site's is that within a sphere whose radius is about 0.4 of its atom's shortest bond.", "A label such as Ir1 counts that element's sites, in the structure's order.", "The values with spin–orbit coupling rest on a further run, with no atom moved and the spins started along c. All the others leave it out.", "The polarisation is averaged over about 0.1 eV."], "caution": "Some of these results are doubtful; see the notes after them.", "values": {"magnetic_order": "ferromagnetic", "kind_of_order_is_decided_in_this_method": false, "net_moment_μB_per_formula_unit": 0.08, "magnetisation_T": 0.017, "site_moments_μB": {"Ir1": 0.23}, "spin_polarisation_at_fermi_level_percent": 23, "with_spin_orbit": {"sizes_of_spin_moments_μB": {"Ir": {"from": 0.01, "to": 0.18}}, "net_spin_moment_μB_per_formula_unit": 0.07}, "without_it_on_the_same_k_points": {"sizes_of_spin_moments_μB": {"Ir": {"from": 0.02, "to": 0.23}}, "net_spin_moment_μB_per_formula_unit": 0.09}, "list_of_orders": [{"order": "parallel spins", "energy_meV_per_magnetic_atom": 0}, {"order": "spins opposed in 2/3 of the Ir1–Ir1 pairs at 7.68 Å", "energy_meV_per_magnetic_atom": 2.0}, {"order": "no moments", "energy_meV_per_magnetic_atom": 19.6}]}, "structure": {"cell": {"a": 7.683, "c": 3.324}, "sites": [["Zr", "3f", 0.3903, 0, 0], ["Ir", "1a", 0, 0, 0], ["Ir", "2d", "1/3", "2/3", 0.5], ["In", "3g", 0.7216, 0, 0.5]], "relaxed_in": "r²SCAN", "starting_structure": "a guess, made by putting other elements into a known structure and scaling its cell"}, "ground_state": {"method": "r²SCAN", "program": "dft", "energy_above_hull_meV_per_atom": 4}, "notes_on_the_results": {"notes": ["By their coarse meshes of k-points, the list's energies can be several meV off.", "The crystal's relaxation moved far from the starting structure.", "The magnetic order is undecided, since the lowest states are too close to rank with confidence. The values are for one of them. DFT often gives a metal weak moments that the real one lacks, so this one's may not be real.", "This is the lowest state found from ten collinear starts. The list's distances and energies, per magnetic atom, are from rougher runs with fewer k-points, on the structure relaxed from parallel spins. With the full k-points, and relaxed only where that promised a gain, the best other state lies 1.4 meV per magnetic atom higher. The atoms that count as magnetic here are 1/3 of the Ir.", "Spin–orbit coupling takes the ground state's density of states at the Fermi level from 0.29 to 0.22 per eV per atom."]}}